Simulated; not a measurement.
{"material": "Pm-3m LuPd(110) on P2₁/c Ca₃WO₆(10-1)", "family": "metals on semiconductors and insulators", "design": {"substrate": "Ca3WO6", "film": "LuPd", "fit": 1}, "method": "One abrupt interface between two stoichiometric slabs in vacuum, at 0 K, with the film strained to the substrate. Indices are on the axes of each space group's standard setting. Each crystal was relaxed beforehand in r²SCAN+rVV10 in VASP. The learned potential PET-MAD ranked its faces and endings, and with D3 chose the arrangement, and but for magnetic metals and some other magnets set the film's thinning and inner displacements and each slab's far face, which DFT holds as they are. r²SCAN+rVV10 in our DFT code (PAW, 480 eV, dipole correction) relaxed up to 6 Å on each side of the interface, and the same atoms of each slab alone, for up to three pairs of endings. The values are those of the pair with the highest work of separation less the cost of its two cuts, which is the potential's less what the bare slabs gain in DFT. Band edges are those of the unstrained bulk crystals in HSE06, plus any spin–orbit shift from r²SCAN in VASP, lined up by the atoms' potentials in each slab's middle, and followed to the interface along any field there.", "check_against_measurements": {"summary": "The barriers were compared with published measurements on 249 pairs, whatever face was measured and with a pair's two barriers related by its measured gap, and were 0.45 eV off for electrons and 0.53 for holes (root mean square), with the largest misses on wide gaps. Their differences between two substrates under one metal beat predicting none, though for electrons only narrowly without the gaps of over 5 eV, but those between two metals on one substrate didn't: they were 0.44 eV off against 0.38, though 70% of those measured at 0.2 eV or more had the right sign. The works were compared with those of 62 pairs, mostly from liquid drops on ceramics or glass and then raised by 28% (the median by which the solid metals' calculated surface energies exceed their liquids' measured surface tensions), and were 0.76 J/m² too high on average, most of all on nitrides, SiC and diamond, and their differences were worse than predicting none (1.04 against 0.54 J/m²). The dipole is unchecked. Where two metals' barriers were calculated to differ by 0.65 eV or more, the measured difference was typically a third of that, so a ranking of metals is the calculation's, and may not hold in real contacts. The 25 electron barriers that were calculated at 0.6 eV or less, with 1.5 eV or more for holes, were 0.5 eV too low on average. About a fifth of the library was added after this comparison: most of its magnets, ordered alloys and semimetals, every crystal of over 24 atoms, and those with Pr, Nd or a noble gas. Eleven electron barriers with those metals, seven of them Cr's, were then 0.77 eV off, or 0.43 without Cr on BN, which was 2.2 eV too low. Three more were stopped unfinished.", "properties": {"electron barrier": {"bar": "missed, with an error in a change of substrate of 0.63 eV, against a bar of 0.40 and 1.31 for predicting no change", "least_change_taken_as_resolved": "0.65 eV"}, "hole barrier": {"bar": "missed, with an error in a change of substrate of 0.80 eV, against a bar of 0.40 and 1.71 for predicting no change", "least_change_taken_as_resolved": "0.8 eV"}}, "failed": {"a barrier's change between two metals on one substrate": "an error of 0.44 eV, against a bar of 0.40 and 0.38 for predicting no change", "work of separation": "an error in a change of 1.04 J/m², against a bar of 0.45 and 0.54 for predicting no change"}}, "known_limit": "Against measurements of liquid metals on crystals with a gap, this method's works of separation did worse than predicting no change. They are those of ideal, clean faces, and can be many times the measured ones, above all on diamond, SiC and nitrides. Where our DFT code holds a lanthanide's 4f shell in the core, it uses pslibrary's PAW files with an added f projector. That projector was set by agreement with VASP, so a repeat in VASP isn't wholly independent.", "warnings": ["The 4f electrons of Lu are held in the core, as for a trivalent atom, by pslibrary's PAW files with an added f projector that was set by agreement with VASP.", "Nothing tests how far the two crystals would react in time, or whether this interface could be grown. Other faces, endings or oxygen contents can give very different values."], "substrate": {"formula": "Ca3WO6", "space_group": "P2_1/c", "lattice_lengths_A": [5.518, 5.811, 9.664], "face": "(10-1)", "cells_in_the_ending": 1, "outer_planes_before_relaxing": "O₂, O at 0.5 Å, Ca₃W at 1.2 Å, O₂ at 2.0 Å", "on_the_relaxed_bare_face": "each element's outermost atom lies at a depth of 0.0 Å for O, 0.6 Å for Ca and 1.0 Å for W", "hse06_gap_eV": 4.62, "r2scan_rvv10_gap_without_spin_orbit_coupling_eV": 3.63, "spin_orbit_coupling_included": true, "bare_ionisation_energy_eV": 7.21, "bare_electron_affinity_eV": 2.59}, "film": {"formula": "LuPd", "space_group": "Pm-3m", "lattice_lengths_A": [3.395, 3.395, 3.395], "face": "(110)", "cells_in_the_ending": 1, "outer_planes_before_relaxing": "LuPd, LuPd at 2.4 Å", "on_the_relaxed_bare_face": "each element's outermost atom lies at a depth of 0.0 Å for Lu and 0.3 Å for Pd", "note": "The lattice lengths are the unstrained crystal's, and the bare levels the strained film's.", "bare_work_function_eV": 3.58}, "fit": "3 cells of LuPd(110) on 1 of Ca₃WO₆(10-1), with [1-11] along [010], in 46.3 Å² and 100 atoms; the film is strained by −1.2% and −4.2% in the plane and +3.0% along its normal", "values": {"electron_barrier_eV": 0.52, "hole_barrier_eV": 4.1, "work_of_separation_J_per_m2": 2.2, "shortest_distance_across_A": 2.02, "interface_dipole_eV": 0.48}, "standard_errors": {}, "definitions": {"electron_barrier_eV": "The substrate's conduction edge less the Fermi level.", "hole_barrier_eV": "The Fermi level less the substrate's valence edge.", "work_of_separation_J_per_m2": "The energy to part the interface into two relaxed slabs, with the film still strained.", "shortest_distance_across_A": "The shortest distance between an atom of the substrate and one of the film.", "interface_dipole_eV": "How far joining raises the film's levels against the substrate's, from where a common vacuum level puts them."}, "search": ["the learned potential PET-MAD, with D3's dispersion, relaxed 32 placings of 2 pairs of endings, and has a work of separation of 2.16 J/m² for this one", "Ca₃WO₆ ends, before relaxing and in one cell of its face, in O₂, O at 0.5 Å, Ca₃W at 1.2 Å, O₂ at 2.0 Å", "LuPd ends, before relaxing and in one cell of its face, in LuPd, LuPd at 2.4 Å"], "other_endings": ["in the same DFT with Ca₃WO₆ ending in O, O₂ at 0.8 Å, Ca₃W at 1.6 Å, O₂ at 2.3 Å (the cut goes through a plane of O₂, and leaves it partly filled, with O), which ranks 0.36 J/m² behind: electron barrier 0.32 eV, hole barrier 4.30 eV, dipole +0.37 eV and work of separation 1.94 J/m², with a bare ionisation energy of 7.51 eV for Ca₃WO₆ and Lu–O nearest across (its joined cell's furthest atom, of Lu, moved 0.43 Å; less sure, for charge in r²SCAN's own bands)"], "bonding": "shortest distance across 2.02 Å (Lu–O, the film's atom first); contacts within 1.17 times their covalent radii and 0.7 Å of both atoms' shortest: Lu–O 6.5 per nm² at 2.02–2.11 Å, Pd–Ca 6.5 per nm² at 3.08–3.36 Å", "structure": {"cell_A": [[5.811, 0.0, 0.0], [0.0, 7.967, 0.0], [0.0, 0.0, 44.8]], "symbols": "O O O Ca Ca W Ca O O O O O O Ca Ca W Ca O O O O O O Ca Ca W Ca O O O O O O Ca Ca W Ca O O O O O O Ca Ca W Ca O O O O O O Ca Ca W Ca O O O O O O Ca Ca W Ca O O O Lu Pd Lu Pd Lu Pd Lu Pd Lu Pd Lu Pd Lu Pd Lu Pd Lu Pd Lu Pd Lu Pd Lu Pd Lu Pd Lu Pd Lu Pd", "substrate_atoms": 70, "positions_from_the_learned_potential_A": [[2.37, 0.06, 7.21], [1.77, 3.93, 7.43], [5.52, 5.63, 7.41], [3.1, 1.99, 7.96], [0.33, 7.88, 7.88], [0.11, 4.01, 8.21], [3.14, 6.05, 7.85], [5.46, 2.25, 7.81], [4.14, 4.22, 9.02], [4.17, 7.49, 9.45], [0.8, 4.11, 9.9], [1.39, 7.25, 9.92], [2.54, 1.68, 10.2], [5.48, 5.97, 10.84], [2.9, 3.92, 10.86], [2.93, 7.86, 10.84], [0.38, 1.93, 11.15], [3.23, 6.09, 11.54], [4.5, 0.53, 11.86], [4.76, 3.48, 12.11], [1.89, 0.33, 12.46], [1.6, 3.34, 12.73], [0.31, 5.71, 13.01], [3.25, 1.88, 13.55], [0.0, 7.9, 13.65], [0.0, 3.92, 13.65], [2.56, 5.96, 13.74], [5.5, 2.12, 14.28], [4.21, 4.49, 14.56], [3.92, 7.5, 14.83], [1.02, 4.33, 15.22], [1.3, 7.34, 15.49], [2.59, 1.74, 15.77], [5.46, 5.88, 16.31], [2.91, 3.93, 16.4], [2.91, 7.92, 16.4], [0.35, 1.99, 16.5], [3.22, 6.13, 17.04], [4.51, 0.52, 17.32], [4.8, 3.54, 17.59], [1.89, 0.36, 17.98], [1.6, 3.38, 18.25], [0.31, 5.74, 18.52], [3.25, 1.91, 19.07], [0.0, 7.93, 19.16], [0.0, 3.95, 19.16], [2.56, 5.99, 19.26], [5.5, 2.16, 19.8], [4.21, 4.52, 20.08], [3.92, 7.54, 20.35], [1.02, 4.37, 20.76], [1.27, 7.44, 21.01], [2.63, 1.77, 21.32], [5.46, 5.97, 21.71], [2.9, 3.93, 21.87], [2.9, 7.94, 21.94], [0.33, 1.75, 21.93], [3.22, 6.11, 22.49], [4.48, 0.47, 22.93], [4.86, 3.36, 23.09], [1.79, 0.39, 23.45], [1.82, 3.58, 24.0], [0.38, 5.75, 23.98], [3.26, 1.84, 24.69], [5.7, 7.81, 24.87], [0.06, 3.96, 24.5], [2.63, 5.91, 24.64], [5.72, 2.16, 25.35], [4.34, 4.58, 25.45], [3.5, 7.7, 25.66], [2.61, 7.66, 37.59], [5.51, 7.66, 37.28], [4.54, 1.03, 35.0], [3.58, 6.34, 35.17], [2.61, 7.67, 32.58], [5.51, 7.67, 32.58], [4.55, 1.03, 30.16], [3.6, 6.32, 30.05], [2.76, 7.72, 27.57], [5.71, 7.53, 27.96], [4.55, 5.01, 37.59], [1.64, 5.01, 37.28], [0.67, 6.34, 35.0], [5.51, 3.69, 35.17], [4.54, 5.02, 32.58], [1.64, 5.02, 32.58], [0.7, 6.31, 30.18], [5.45, 3.68, 30.03], [4.49, 4.96, 27.52], [1.53, 5.0, 27.74], [0.67, 2.35, 37.59], [3.57, 2.35, 37.28], [2.6, 3.69, 35.0], [1.64, 1.03, 35.17], [0.67, 2.36, 32.58], [3.58, 2.36, 32.58], [2.53, 3.7, 30.16], [1.62, 1.03, 30.14], [0.5, 2.3, 27.42], [3.37, 2.42, 27.98]], "relaxed_positions_A": [[2.37, 0.06, 7.21], [1.77, 3.93, 7.43], [5.52, 5.63, 7.41], [3.1, 1.99, 7.96], [0.33, 7.88, 7.88], [0.11, 4.01, 8.21], [3.14, 6.05, 7.85], [5.46, 2.25, 7.81], [4.14, 4.22, 9.02], [4.17, 7.49, 9.45], [0.8, 4.11, 9.9], [1.39, 7.25, 9.92], [2.54, 1.68, 10.2], [5.48, 5.97, 10.84], [2.9, 3.92, 10.86], [2.93, 7.86, 10.84], [0.38, 1.93, 11.15], [3.23, 6.09, 11.54], [4.5, 0.53, 11.86], [4.76, 3.48, 12.11], [1.89, 0.33, 12.46], [1.6, 3.34, 12.73], [0.31, 5.71, 13.01], [3.25, 1.88, 13.55], [0.0, 7.9, 13.65], [0.0, 3.92, 13.65], [2.56, 5.96, 13.74], [5.5, 2.12, 14.28], [4.21, 4.49, 14.56], [3.92, 7.5, 14.83], [1.02, 4.33, 15.22], [1.3, 7.34, 15.49], [2.59, 1.74, 15.77], [5.46, 5.88, 16.31], [2.91, 3.93, 16.4], [2.91, 7.92, 16.4], [0.35, 1.99, 16.5], [3.22, 6.13, 17.04], [4.51, 0.52, 17.32], [4.8, 3.54, 17.59], [1.89, 0.36, 17.98], [1.6, 3.38, 18.25], [0.31, 5.74, 18.52], [3.25, 1.91, 19.07], [0.0, 7.93, 19.16], [0.0, 3.95, 19.16], [2.56, 5.99, 19.26], [5.5, 2.16, 19.8], [4.21, 4.52, 20.08], [3.92, 7.54, 20.35], [1.02, 4.37, 20.74], [1.28, 7.39, 20.97], [2.61, 1.76, 21.28], [5.46, 5.97, 21.76], [2.92, 3.91, 21.9], [2.88, 7.94, 21.94], [0.31, 1.81, 22.0], [3.2, 6.1, 22.47], [4.47, 0.44, 22.9], [4.76, 3.29, 23.17], [1.77, 0.39, 23.42], [1.76, 3.56, 23.93], [0.36, 5.77, 24.0], [3.26, 1.92, 24.7], [5.63, 7.82, 24.88], [0.03, 4.0, 24.55], [2.59, 5.93, 24.62], [5.67, 2.12, 25.34], [4.26, 4.63, 25.43], [3.44, 7.74, 25.64], [2.61, 7.7, 37.53], [5.52, 7.7, 37.22], [4.55, 1.07, 34.94], [3.58, 6.38, 35.11], [2.61, 7.71, 32.53], [5.52, 7.71, 32.53], [4.55, 1.07, 30.1], [3.62, 6.34, 30.02], [2.76, 7.76, 27.54], [5.69, 7.57, 27.95], [4.55, 5.04, 37.53], [1.64, 5.04, 37.22], [0.67, 6.38, 34.94], [5.52, 3.72, 35.11], [4.55, 5.05, 32.53], [1.64, 5.05, 32.53], [0.72, 6.34, 30.09], [5.43, 3.73, 30.0], [4.47, 4.99, 27.47], [1.51, 5.01, 27.66], [0.68, 2.39, 37.53], [3.58, 2.39, 37.22], [2.61, 3.72, 34.94], [1.64, 1.07, 35.11], [0.67, 2.4, 32.53], [3.58, 2.4, 32.53], [2.52, 3.73, 30.08], [1.61, 1.07, 30.13], [0.45, 2.33, 27.35], [3.36, 2.46, 27.95]], "largest_force_eV_per_A": 0.061}, "run_times": ["structure search with the learned potential PET-MAD and D3 (100 atoms): 243 s on 16 vCPUs (AMD EPYC).", "r²SCAN+rVV10 potentials and edges of a bulk crystal in our DFT code (20 atoms): 10 s on 16 vCPUs (Intel Xeon).", "HSE06 band edges of a bulk crystal in our DFT code (20 atoms): 14 s on 60 vCPUs (Intel Xeon).", "r²SCAN+rVV10 relaxation of a slab in our DFT code, 3 runs (30 to 100 atoms): 69 to 2,784 s each on 16 vCPUs (AMD EPYC, Intel Xeon).", "r²SCAN+rVV10 single point of a slab in our DFT code, 3 runs (30 to 100 atoms): 88 to 1,936 s each on 16 vCPUs (AMD EPYC).", "r²SCAN+rVV10 relaxation of a slab in our DFT code, 2 runs (70 atoms): 71 to 78 s each on 16 vCPUs (AMD EPYC, Intel Xeon).", "r²SCAN+rVV10 single point of a slab in our DFT code, 2 runs (70 atoms): 74 to 82 s each on 16 vCPUs (AMD EPYC)."]}